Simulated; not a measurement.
{"formula": "FrAgCu2Se2", "space_group": "C2/m", "property": "effective masses", "method": {"name": "r²SCAN+rVV10 without spin–orbit coupling or phonons, as the bare bands' conductivity masses, averaged over each edge's carriers at 300 K", "program": "The DFT code and BoltzTraP2 26.3.1", "known_error": "In our tests against HSE06 with spin–orbit coupling, r²SCAN's mean masses were 8% off for the electrons of 12 semiconductors and 13% off for the holes of nine, which were mostly too light."}, "notes": ["A carrier's mass is the harmonic mean over directions.", "The distance to the next band is the least at one k-point, among the states within 0.1 eV of the edge.", "Spin–orbit coupling on its heavy atoms can change the masses markedly.", "Coordinates of k are in the reciprocal axes of the conventional cell.", "The remaining notes are on the crystal's structure and ground state.", "Nearly all the compounds of Fr from which the hull is built are copies of like elements' compounds, so a missing competing phase is likelier than usual.", "r²SCAN+rVV10 puts Cu's and Ag's filled d levels too high, so such a compound's gap is typically 0.6 to 1.1 eV too narrow, and can close."], "values": {"electron_mass_mₑ": 0.52, "electron_masses_by_direction_mₑ": {"along b": 0.34, "along a": 0.4, "normal to the ab plane": 3.2}, "electron_density_of_states_mass_mₑ": 1.3, "effective_density_of_conduction_states_at_300_K_per_cm3": 3.5e+19, "conduction_bottom_at": "near k = (0, 0, 0.2)", "distance_to_the_next_conduction_band_eV": 0.09, "hole_mass_mₑ": 0.72, "hole_masses_by_direction_mₑ": {"along b": 0.33, "along [101]": 1.4, "at 20° from [10−1]": 2.1}, "hole_density_of_states_mass_mₑ": 0.92, "effective_density_of_valence_states_at_300_K_per_cm3": 2.2e+19, "valence_top_at": "zone-boundary point k = (0, 0, 0.5)", "distance_to_the_next_valence_band_eV": 0.1}, "structure": {"cell": {"a": 9.894, "b": 5.296, "c": 7.057, "beta": 91.16}, "sites": [["Fr", "2a", 0, 0, 0], ["Ag", "2d", 0, 0.5, 0.5], ["Cu", "4f", 0.25, 0.25, 0.5], ["Se", "4i", 0.3176, 0, 0.7461]], "relaxed_in": "r²SCAN+rVV10", "starting_structure": "a guess, made by putting other elements into another crystal's structure, with its cell estimated from like compounds, by learned potentials and a fit to DFT's volumes"}, "ground_state": {"method": "r²SCAN+rVV10", "program": "dft", "energy_above_hull_meV_per_atom": 73, "magnetic_order": "none"}, "run_times": {"this_property": ["r²SCAN+rVV10 single point with band energies, 2 runs (6 atoms, 60 k-points): 29 s (bands at 1 k-point) and 54 s (bands at 86 k-points) on 4 vCPUs (Intel Xeon).", "r²SCAN+rVV10 single point with band energies, 4 runs (6 atoms, 60 k-points): from 20 s to 23 s (both of those: bands at 320 k-points) on 16 vCPUs (Intel Xeon), summing to 87 s.", "BoltzTraP2, band interpolation and Boltzmann transport (6 atoms, 4 bands, 591 irreducible k-points): 5 s on 4 vCPUs (AMD EPYC).", "Together these used 29 vCPU-minutes."]}}